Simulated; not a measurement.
{"series": "Adsorption of BCl3 on bixbyite Y₂O₃(111)", "what_changes": "how the surface is ended", "about": "These values are gathered from the members' own records, and the series may have further members that aren't given here. A pair of members is compared in the methods that have both. The methods disagree on it if two put it in opposite orders, each by more than any stated margin, and it's otherwise too close to tell if one is within that margin. Signs are counted likewise. A percentage is null where the mean size is within the margin. Agreement between methods doesn't show that they're right.", "quantities": [{"quantity": "adsorption energy, in eV", "methods_and_checks": ["Plane-wave PAW DFT, with one adsorbate in a periodic slab's cell. A learned potential proposed the poses, r²SCAN+rVV10 relaxed the best, and the other functionals took its lowest structure, which they relaxed again on metals and left as it was elsewhere, so another form may be lower in them. Each value is for the lowest structure found in which the adsorbate stays whole, counted from the clean slab and the free adsorbate, and is negative for binding. A member that reacted in every start, or in effect in its lowest structure, is missing. Reactions weren't searched for and no barrier was calculated, so a member with no remark on a lower product may be only metastable too. Members can also differ in their cell, as each one's coverage shows, and unlike surfaces in their slab's thickness and in how fully they're ended."], "members": [{"member": "bare bixbyite Y₂O₃(111)", "note": "0.5 per nm²; Cl bonded to the surface's Y at 2.76 Å; the search also met a lower product of a reaction, at -4.29 eV in r²SCAN+rVV10; its class is unchecked against measurements", "r²SCAN+rVV10": -3.46, "rev-vdW-DF2": -3.13, "RPBE-D3": -2.95, "HSE06-D3": -3.68, "ωB97M-V": -3.55}, {"member": "fluorinated bixbyite Y₂O₃(111), with 3.1 bridging F per nm²", "note": "0.5 per nm²; Cl bonded to the surface's Y at 2.76 Å; its class is unchecked against measurements", "r²SCAN+rVV10": -3.06, "rev-vdW-DF2": -2.69, "RPBE-D3": -2.37, "HSE06-D3": -3.24, "ωB97M-V": -3.14}, {"member": "fluorinated bixbyite Y₂O₃(111), with 9.3 F per nm²", "note": "0.5 per nm²; Cl bonded to the surface's Y at 2.81 Å; its class is unchecked against measurements", "r²SCAN+rVV10": -2.75, "rev-vdW-DF2": -2.35, "RPBE-D3": -1.93, "HSE06-D3": -2.89, "ωB97M-V": -2.87}, {"member": "hydroxylated bixbyite Y₂O₃(111), with 3.1 bridging OH per nm²", "note": "0.5 per nm²; B bonded to the surface's O at 1.37 Å, hydrogen-bonded; its class is unchecked against measurements", "r²SCAN+rVV10": -3.53, "rev-vdW-DF2": -3.17, "RPBE-D3": -2.95, "HSE06-D3": -3.73, "ωB97M-V": -3.6}], "agreement": {"margin": 0.05, "all methods": {"on_each_member's_sign": {"agree": 4, "disagree": 0}, "on_each_pair's_order": {"agree": 5, "disagree": 0, "too_close_to_tell": 1}}, "rev-vdW-DF2 against r²SCAN+rVV10": {"on_each_member's_sign": {"agree": 4, "disagree": 0}, "on_each_pair's_order": {"agree": 5, "disagree": 0, "too_close_to_tell": 1}, "mean_difference": 0.365, "mean_absolute_difference_as_percent_of_the_mean_size": 11.4, "mean_absolute_difference_in_changes_between_members_as_percent_of_their_mean_size": 8.0}, "RPBE-D3 against r²SCAN+rVV10": {"on_each_member's_sign": {"agree": 4, "disagree": 0}, "on_each_pair's_order": {"agree": 5, "disagree": 0, "too_close_to_tell": 1}, "mean_difference": 0.65, "mean_absolute_difference_as_percent_of_the_mean_size": 20.3, "mean_absolute_difference_in_changes_between_members_as_percent_of_their_mean_size": 38.0}, "HSE06-D3 against r²SCAN+rVV10": {"on_each_member's_sign": {"agree": 4, "disagree": 0}, "on_each_pair's_order": {"agree": 5, "disagree": 0, "too_close_to_tell": 1}, "mean_difference": -0.185, "mean_absolute_difference_as_percent_of_the_mean_size": 5.8, "mean_absolute_difference_in_changes_between_members_as_percent_of_their_mean_size": 9.5}, "ωB97M-V against r²SCAN+rVV10": {"on_each_member's_sign": {"agree": 4, "disagree": 0}, "on_each_pair's_order": {"agree": 5, "disagree": 0, "too_close_to_tell": 1}, "mean_difference": -0.09, "mean_absolute_difference_as_percent_of_the_mean_size": 2.8, "mean_absolute_difference_in_changes_between_members_as_percent_of_their_mean_size": 5.8}}}]}